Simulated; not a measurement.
{"material": "P4/nmm LaCuOSe(100) on Fm-3m CsH(111)", "family": "junctions of semiconductors and insulators", "design": {"substrate": "CsH", "film": "LaCuOSe", "fit": 1}, "method": "One abrupt interface between two stoichiometric slabs in vacuum, at 0 K, with the film strained to the substrate. Indices are on the axes of each space group's standard setting. Each crystal was relaxed beforehand in r²SCAN+rVV10 in VASP. The learned potential PET-MAD ranked its faces and endings, and with D3 chose the arrangement, and but for magnetic metals and some other magnets set the film's thinning and inner displacements and each slab's far face, which DFT holds as they are. r²SCAN+rVV10 in our DFT code (PAW, 480 eV, dipole correction) relaxed up to 6 Å on each side of the interface, and the same atoms of each slab alone, for up to three pairs of endings. The values are those of the pair with the highest work of separation less the cost of its two cuts, which is the potential's less what the bare slabs gain in DFT. Band edges are those of the unstrained bulk crystals in HSE06, plus any spin–orbit shift from r²SCAN in VASP, lined up by the atoms' potentials in each slab's middle, and followed to the interface along any field there.", "check_against_measurements": {"summary": "The valence offsets were compared with published measurements on 103 pairs, whatever face was measured, and the conduction offsets on 40, many of them derived from measured gaps. They were 0.91 and 0.93 eV off (root mean square). Half of the valence offsets were within 0.38 eV, but 19 missed by over 1 eV, and the worst by 3.9 eV. Sorted afterwards, those with a face that is said to be made neutral by a partly filled plane, or with a warning of a field, did no better than predicting no change, and those with a gap of over 6 eV were about 1.2 eV off. The work and the dipole are unchecked. About a fifth of the library was added after this comparison: most of its magnets, ordered alloys and semimetals, every crystal of over 24 atoms, and those with Pr, Nd or a noble gas.", "properties": {"valence offset": {"bar": "missed, with a mean error in a change of 0.92 eV, against a bar of 0.35 and 1.76 for predicting no change", "least_change_taken_as_resolved": "0.95 eV"}, "conduction offset": {"bar": "missed, with a mean error in a change of 0.70 eV, against a bar of 0.35 and 1.42 for predicting no change", "least_change_taken_as_resolved": "0.95 eV"}}}, "known_limit": "Our DFT code often warns that a k-mesh, which is shifted off Γ, lacks the crystal's symmetry. For 107 bulk crystals with that warning, the HSE06 gaps were within 0.1 eV of VASP's. Its effect on the slabs is untested.", "warnings": ["Nothing tests how far the two crystals would react in time, or whether this interface could be grown. Other faces, endings or oxygen contents can give very different values."], "caution": "Some of these results are doubtful; see the notes after them.", "substrate": {"formula": "CsH", "space_group": "Fm-3m", "lattice_lengths_A": [6.315, 6.315, 6.315], "face": "(111)", "cells_in_the_ending": 2, "outer_planes_before_relaxing": "Cs, H₂ at 1.8 Å", "on_the_relaxed_bare_face": "each element's outermost atom lies at a depth of 0.0 Å for Cs and 1.1 Å for H", "hse06_gap_eV": 3.22, "r2scan_rvv10_gap_without_spin_orbit_coupling_eV": 2.56, "spin_orbit_coupling_included": true, "bare_ionisation_energy_eV": 3.05, "bare_electron_affinity_eV": -0.17}, "film": {"formula": "LaCuOSe", "space_group": "P4/nmm", "lattice_lengths_A": [4.043, 4.043, 8.748], "face": "(100)", "cells_in_the_ending": 1, "outer_planes_before_relaxing": "LaCuOSe, LaCuOSe at 2.0 Å", "on_the_relaxed_bare_face": "each element's outermost atom lies at a depth of 0.0 Å for O, 0.1 Å for Se, 0.2 Å for La and 0.7 Å for Cu", "note": "The lattice lengths are the unstrained crystal's, and the bare levels the strained film's.", "hse06_gap_eV": 2.62, "r2scan_rvv10_gap_without_spin_orbit_coupling_eV": 1.82, "spin_orbit_coupling_included": true, "bare_ionisation_energy_eV": 4.3, "bare_electron_affinity_eV": 1.68}, "fit": "2 cells of LaCuOSe(100) on 4 of CsH(111), with [010] along [11-2], in 69.1 Å² and 112 atoms; the film is strained by +2.1% and −4.3% in the plane and +0.8% along its normal", "values": {"valence_offset_eV": 0.62, "conduction_offset_eV": 0.02, "work_of_separation_J_per_m2": 0.56, "shortest_distance_across_A": 2.51, "interface_dipole_eV": 1.88, "alignment": "between types I and II, as the two conduction edges are nearly level"}, "standard_errors": {}, "definitions": {"valence_offset_eV": "The film's valence edge less the substrate's.", "conduction_offset_eV": "The film's conduction edge less the substrate's.", "work_of_separation_J_per_m2": "The energy to part the interface into two relaxed slabs, with the film still strained.", "shortest_distance_across_A": "The shortest distance between an atom of the substrate and one of the film.", "interface_dipole_eV": "How far joining raises the film's levels against the substrate's, from where a common vacuum level puts them."}, "search": ["the learned potential PET-MAD, with D3's dispersion, relaxed 32 placings, and has a work of separation of 0.54 J/m² for this one", "CsH(111) is made neutral by a partly filled outer plane, and ends, before relaxing and in 2 cells of its face, in Cs, H₂ at 1.8 Å", "LaCuOSe ends, before relaxing and in one cell of its face, in LaCuOSe, LaCuOSe at 2.0 Å"], "other_endings": [], "bonding": "shortest distance across 2.51 Å (La–H, the film's atom first); contacts within 1.17 times their covalent radii and 0.7 Å of both atoms' shortest: La–H 2.9 per nm² at 2.51–2.58 Å, O–Cs 1.4 per nm² at 2.81 Å, Cu–Cs 1.4 per nm² at 3.41 Å, Se–Cs 2.9 per nm² at 3.67 Å", "structure": {"cell_A": [[-6.698, -3.867, 0.0], [4.465, -7.734, 0.0], [0.0, 0.0, 50.4]], "symbols": "Cs H H Cs Cs H H Cs Cs H H Cs Cs H H Cs Cs H H Cs Cs H H Cs Cs H H Cs Cs H H Cs Cs H H Cs Cs H H Cs La Cu O Se La Cu O Se La Cu O Se La Cu O Se La Cu O Se La Cu O Se La Cu O Se La Cu O Se La Cu O Se La Cu O Se La Cu O Se La Cu O Se La Cu O Se La Cu O Se La Cu O Se La Cu O Se La Cu O Se La Cu O Se", "substrate_atoms": 40, "positions_from_the_learned_potential_A": [[-4.77, -2.79, 7.19], [-2.08, -11.5, 9.01], [-2.53, -4.08, 8.53], [-2.17, -1.27, 10.31], [-4.5, -5.18, 10.79], [-4.41, -2.54, 12.43], [-0.08, -2.64, 12.35], [0.0, 0.0, 14.2], [-2.23, -3.87, 14.2], [-2.23, -1.29, 16.02], [-4.47, -5.16, 16.02], [-4.47, -2.58, 17.84], [-0.0, -2.58, 17.84], [-2.15, -11.38, 19.63], [-2.22, -4.05, 19.61], [-2.26, -1.37, 20.68], [-4.31, -5.3, 21.99], [-4.14, -2.41, 22.62], [-0.23, -2.2, 22.33], [-1.73, -3.39, 24.42], [-2.53, -6.66, 7.19], [-4.31, -7.63, 9.01], [-0.3, -7.95, 8.53], [0.06, -5.13, 10.31], [-2.27, -9.04, 10.79], [-2.17, -6.41, 12.43], [2.15, -6.5, 12.35], [2.23, -3.87, 14.2], [-0.0, -7.73, 14.2], [-0.0, -5.16, 16.02], [-2.23, -9.02, 16.02], [-2.23, -6.44, 17.84], [2.23, -6.44, 17.84], [2.27, -3.95, 19.78], [-0.22, -7.56, 19.81], [0.05, -5.0, 21.53], [-2.24, -9.03, 21.79], [-1.79, -6.6, 24.35], [1.38, -4.92, 24.45], [0.96, -7.83, 24.29], [1.37, -4.63, 42.98], [-2.05, -10.3, 42.6], [-4.2, -6.59, 43.21], [-0.91, -0.68, 43.2], [-5.0, -5.2, 41.3], [2.94, -7.34, 40.97], [0.66, -3.4, 41.19], [-2.92, -8.8, 40.95], [1.23, -4.39, 39.04], [-2.14, -10.14, 38.98], [-4.44, -6.17, 39.13], [-0.81, -0.84, 39.02], [-5.04, -5.12, 37.04], [2.85, -7.2, 37.03], [0.63, -3.34, 37.03], [-2.94, -8.78, 37.03], [1.24, -4.42, 35.0], [-2.19, -10.06, 35.0], [-4.43, -6.19, 35.0], [-0.86, -0.75, 35.0], [-5.04, -5.12, 32.96], [2.85, -7.2, 32.96], [0.63, -3.34, 32.96], [-2.94, -8.78, 32.96], [1.24, -4.39, 30.95], [-2.14, -10.13, 31.02], [-4.44, -6.17, 30.89], [-0.83, -0.82, 30.95], [-5.0, -5.2, 28.73], [2.9, -7.22, 29.08], [0.66, -3.38, 28.83], [-2.94, -8.77, 28.99], [1.36, -4.56, 26.92], [-2.08, -10.3, 27.37], [-4.25, -6.47, 26.79], [-0.92, -0.69, 26.8], [-1.98, -6.56, 42.98], [1.3, -8.37, 42.6], [-0.85, -4.65, 43.21], [-4.26, -2.61, 43.2], [-1.65, -3.26, 41.3], [-0.41, -9.28, 40.97], [-2.69, -5.33, 41.19], [0.43, -6.87, 40.95], [-2.12, -6.32, 39.04], [1.21, -8.21, 38.98], [-1.09, -4.23, 39.13], [-4.16, -2.77, 39.02], [-1.69, -3.18, 37.04], [-0.5, -9.14, 37.03], [-2.72, -5.28, 37.03], [0.41, -6.84, 37.03], [-2.11, -6.35, 35.0], [1.16, -8.12, 35.0], [-1.08, -4.25, 35.0], [-4.21, -2.68, 35.0], [-1.69, -3.18, 32.96], [-0.5, -9.14, 32.96], [-2.72, -5.28, 32.96], [0.41, -6.84, 32.96], [-2.12, -6.33, 30.95], [1.19, -8.17, 30.98], [-1.09, -4.24, 30.89], [-4.17, -2.75, 30.96], [-1.64, -3.28, 28.76], [-0.49, -9.22, 29.07], [-2.69, -5.33, 28.83], [0.4, -6.82, 29.0], [-2.03, -6.52, 26.93], [1.33, -8.41, 27.55], [-0.9, -4.57, 26.82], [-4.28, -2.59, 26.82]], "relaxed_positions_A": [[-4.77, -2.79, 7.19], [-2.08, -11.5, 9.01], [-2.53, -4.08, 8.53], [-2.17, -1.27, 10.31], [-4.5, -5.18, 10.79], [-4.41, -2.54, 12.43], [-0.08, -2.64, 12.35], [0.0, 0.0, 14.2], [-2.23, -3.87, 14.2], [-2.23, -1.29, 16.02], [-4.47, -5.16, 16.02], [-4.47, -2.58, 17.84], [0.0, -2.58, 17.84], [-2.17, -11.42, 19.55], [-2.19, -4.0, 19.57], [-2.27, -1.35, 20.68], [-4.32, -5.32, 21.99], [-4.11, -2.43, 22.61], [-0.28, -2.08, 22.45], [-1.81, -3.41, 24.41], [-2.53, -6.66, 7.19], [-4.31, -7.63, 9.01], [-0.3, -7.95, 8.53], [0.06, -5.13, 10.31], [-2.27, -9.04, 10.79], [-2.17, -6.41, 12.43], [2.15, -6.5, 12.35], [2.23, -3.87, 14.2], [0.0, -7.73, 14.2], [0.0, -5.16, 16.02], [-2.23, -9.02, 16.02], [-2.23, -6.44, 17.84], [2.23, -6.44, 17.84], [2.27, -3.94, 19.78], [-0.2, -7.55, 19.83], [0.03, -4.94, 21.5], [-2.26, -9.16, 21.87], [-1.73, -6.61, 24.34], [1.47, -4.94, 24.39], [0.99, -7.84, 24.22], [1.38, -4.64, 42.99], [-2.04, -10.32, 42.6], [-4.18, -6.6, 43.22], [-0.9, -0.69, 43.2], [-4.98, -5.22, 41.3], [2.95, -7.36, 40.98], [0.67, -3.41, 41.2], [-2.9, -8.82, 40.95], [1.24, -4.41, 39.05], [-2.13, -10.16, 38.99], [-4.43, -6.18, 39.13], [-0.8, -0.85, 39.03], [-5.03, -5.13, 37.04], [2.87, -7.22, 37.04], [0.64, -3.36, 37.04], [-2.92, -8.79, 37.04], [1.25, -4.43, 35.0], [-2.18, -10.08, 35.0], [-4.42, -6.2, 35.0], [-0.85, -0.77, 35.0], [-5.03, -5.13, 32.97], [2.87, -7.22, 32.97], [0.64, -3.36, 32.97], [-2.92, -8.79, 32.97], [1.25, -4.41, 30.94], [-2.15, -10.13, 31.0], [-4.42, -6.19, 30.89], [-0.82, -0.83, 30.97], [-4.99, -5.2, 28.73], [2.91, -7.26, 29.09], [0.67, -3.39, 28.82], [-2.95, -8.76, 29.0], [1.36, -4.54, 26.87], [-2.08, -10.32, 27.43], [-4.25, -6.46, 26.78], [-0.92, -0.68, 26.79], [-1.96, -6.58, 42.99], [1.31, -8.38, 42.6], [-0.84, -4.67, 43.22], [-4.25, -2.63, 43.2], [-1.64, -3.28, 41.3], [-0.4, -9.29, 40.98], [-2.68, -5.35, 41.2], [0.45, -6.88, 40.95], [-2.11, -6.34, 39.05], [1.22, -8.22, 38.99], [-1.08, -4.25, 39.13], [-4.15, -2.79, 39.03], [-1.68, -3.2, 37.04], [-0.48, -9.15, 37.04], [-2.71, -5.29, 37.04], [0.43, -6.86, 37.04], [-2.1, -6.37, 35.0], [1.17, -8.14, 35.0], [-1.07, -4.27, 35.0], [-4.2, -2.7, 35.0], [-1.68, -3.2, 32.97], [-0.48, -9.15, 32.97], [-2.71, -5.29, 32.97], [0.43, -6.86, 32.97], [-2.1, -6.35, 30.94], [1.19, -8.18, 30.97], [-1.07, -4.26, 30.89], [-4.17, -2.76, 30.97], [-1.63, -3.29, 28.77], [-0.48, -9.22, 29.08], [-2.68, -5.34, 28.82], [0.4, -6.81, 29.0], [-2.03, -6.52, 26.9], [1.33, -8.42, 27.56], [-0.9, -4.56, 26.8], [-4.3, -2.57, 26.81]], "largest_force_eV_per_A": 0.051}, "notes_on_the_results": {"warnings": ["CsH's bare levels, and so the dipole, are those of its partly filled plane, and may be far from a real surface's. So may the line-up, where the crystals hardly bond.", "The joined cell has rearranged, moving an atom of H in CsH by 2.0 Å, and another search could end elsewhere.", "Alone, the slab of CsH has rearranged, moving an atom of H by 2.3 Å. Its bare levels are that slab's, and the work is measured against it."]}, "run_times": ["structure search with the learned potential PET-MAD and D3 (112 atoms): 172 s on 16 vCPUs (Intel Xeon).", "r²SCAN+rVV10 potentials and edges of a bulk crystal in our DFT code, 2 runs (2 to 8 atoms): 3 to 5 s each on 16 vCPUs (AMD EPYC).", "HSE06 band edges of a bulk crystal in our DFT code, 2 runs (2 to 8 atoms): 4 to 14 s each on 16 vCPUs (AMD EPYC, Intel Xeon).", "r²SCAN+rVV10 relaxation of a slab in our DFT code, 3 runs (40 to 112 atoms): 22 to 289 s each on 16 vCPUs (AMD EPYC, Intel Xeon).", "r²SCAN+rVV10 single point of a slab in our DFT code, 3 runs (40 to 112 atoms): 27 to 267 s each on 16 vCPUs (AMD EPYC, Intel Xeon)."]}